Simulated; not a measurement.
{"material": "F-43m AlAs(100) on P-3m1 MgBe₂N₂(10-11)", "family": "junctions of semiconductors and insulators", "design": {"substrate": "MgBe2N2", "film": "AlAs", "fit": 1}, "method": "One abrupt interface between two stoichiometric slabs in vacuum, at 0 K, with the film strained to the substrate. Indices are on the axes of each space group's standard setting. Each crystal was relaxed beforehand in r²SCAN+rVV10 in VASP. The learned potential PET-MAD ranked its faces and endings, and with D3 chose the arrangement, and but for magnetic metals and some other magnets set the film's thinning and inner displacements and each slab's far face, which DFT holds as they are. r²SCAN+rVV10 in our DFT code (PAW, 480 eV, dipole correction) relaxed up to 6 Å on each side of the interface, and the same atoms of each slab alone, for up to three pairs of endings. The values are those of the pair with the highest work of separation less the cost of its two cuts, which is the potential's less what the bare slabs gain in DFT. Band edges are those of the unstrained bulk crystals in HSE06, plus any spin–orbit shift from r²SCAN in VASP, lined up by the atoms' potentials in each slab's middle, and followed to the interface along any field there.", "check_against_measurements": {"summary": "The valence offsets were compared with published measurements on 103 pairs, whatever face was measured, and the conduction offsets on 40, many of them derived from measured gaps. They were 0.91 and 0.93 eV off (root mean square). Half of the valence offsets were within 0.38 eV, but 19 missed by over 1 eV, and the worst by 3.9 eV. Sorted afterwards, those with a face that is said to be made neutral by a partly filled plane, or with a warning of a field, did no better than predicting no change, and those with a gap of over 6 eV were about 1.2 eV off. The work and the dipole are unchecked. About a fifth of the library was added after this comparison: most of its magnets, ordered alloys and semimetals, every crystal of over 24 atoms, and those with Pr, Nd or a noble gas.", "properties": {"valence offset": {"bar": "missed, with a mean error in a change of 0.92 eV, against a bar of 0.35 and 1.76 for predicting no change", "least_change_taken_as_resolved": "0.95 eV"}, "conduction offset": {"bar": "missed, with a mean error in a change of 0.70 eV, against a bar of 0.35 and 1.42 for predicting no change", "least_change_taken_as_resolved": "0.95 eV"}}}, "known_limit": "Our DFT code often warns that a k-mesh, which is shifted off Γ, lacks the crystal's symmetry. For 107 bulk crystals with that warning, the HSE06 gaps were within 0.1 eV of VASP's. Its effect on the slabs is untested.", "warnings": ["Nothing tests how far the two crystals would react in time, or whether this interface could be grown. Other faces, endings or oxygen contents can give very different values."], "caution": "Some of these results are doubtful; see the notes after them.", "substrate": {"formula": "MgBe2N2", "space_group": "P-3m1", "lattice_lengths_A": [2.937, 2.937, 5.053], "face": "(10-11)", "cells_in_the_ending": 1, "outer_planes_before_relaxing": "Be, MgN₂ at 0.7 Å, Be at 1.3 Å, Be at 2.3 Å", "on_the_relaxed_bare_face": "each element's outermost atom lies at a depth of 0.0 Å for Be, 0.3 Å for N and 0.4 Å for Mg", "hse06_gap_eV": 5.43, "r2scan_rvv10_gap_without_spin_orbit_coupling_eV": 4.77, "spin_orbit_coupling_included": false, "bare_ionisation_energy_eV": 4.78, "bare_electron_affinity_eV": -0.65}, "film": {"formula": "AlAs", "space_group": "F-43m", "lattice_lengths_A": [5.667, 5.667, 5.667], "face": "(100)", "cells_in_the_ending": 2, "outer_planes_before_relaxing": "Al, As₂ at 1.4 Å, Al₂ at 2.8 Å", "on_the_relaxed_bare_face": "each element's outermost atom lies at a depth of 0.0 Å for As and 0.1 Å for Al", "note": "The lattice lengths are the unstrained crystal's, and the bare levels the strained film's.", "hse06_gap_eV": 1.98, "r2scan_rvv10_gap_without_spin_orbit_coupling_eV": 1.76, "spin_orbit_coupling_included": true, "bare_ionisation_energy_eV": 5.89, "bare_electron_affinity_eV": 3.91}, "fit": "4 cells of AlAs(100) on 4 of MgBe₂N₂(10-11), with [010] along [1-210], in 66.5 Å² and 196 atoms; the film is strained by +3.7% and −0.2% in the plane and −1.7% along its normal", "values": {"valence_offset_eV": 1.07, "conduction_offset_eV": -2.38, "work_of_separation_J_per_m2": 0.91, "shortest_distance_across_A": 1.9, "interface_dipole_eV": 2.18, "alignment": "straddling (type I), with the lower conduction edge in AlAs and the higher valence edge in AlAs"}, "standard_errors": {}, "definitions": {"valence_offset_eV": "The film's valence edge less the substrate's.", "conduction_offset_eV": "The film's conduction edge less the substrate's.", "work_of_separation_J_per_m2": "The energy to part the interface into two relaxed slabs, with the film still strained.", "shortest_distance_across_A": "The shortest distance between an atom of the substrate and one of the film.", "interface_dipole_eV": "How far joining raises the film's levels against the substrate's, from where a common vacuum level puts them."}, "search": ["the learned potential PET-MAD, with D3's dispersion, relaxed 32 placings of 2 pairs of endings, and has a work of separation of 0.96 J/m² for this one", "MgBe₂N₂ ends, before relaxing and in one cell of its face, in Be, MgN₂ at 0.7 Å, Be at 1.3 Å, Be at 2.3 Å", "AlAs(100) is made neutral by a partly filled outer plane, and ends, before relaxing and in 2 cells of its face, in Al, As₂ at 1.4 Å, Al₂ at 2.8 Å"], "other_endings": ["in the same DFT with AlAs ending in As, Al₂ at 1.4 Å, As₂ at 2.8 Å, which ranks 0.88 J/m² behind: valence offset −1.01 eV, conduction offset −4.46 eV, dipole +0.90 eV and work of separation 0.34 J/m², with a bare ionisation energy of 6.68 eV for AlAs and As–Mg nearest across (its joined cell's furthest atom, of Al, moved 0.65 Å; less sure, for states deep in a bare slab's gap)"], "bonding": "shortest distance across 1.90 Å (Al–N, the film's atom first); contacts within 1.17 times their covalent radii and 0.7 Å of both atoms' shortest: Al–N 3.0 per nm² at 1.90–1.93 Å, Al–Be 1.5 per nm² at 2.41 Å, As–Be 3.0 per nm² at 2.47–2.50 Å, As–Mg 3.0 per nm² at 2.79–2.82 Å", "structure": {"cell_A": [[-5.874, 0.0, 0.0], [0.0, -11.315, 0.0], [0.0, 0.0, 48.0]], "symbols": "Be N Mg N Be Be N Mg N Be Be N Mg N Be Be N Mg N Be Be N Mg N Be Be N Mg N Be Be N Mg N Be Be N Mg N Be Be N Mg N Be Be N Mg N Be Be N Mg N Be Be N Mg N Be Be N Mg N Be Be N Mg N Be Be N Mg N Be Be N Mg N Be Be N Mg N Be Be N Mg N Be Be N Mg N Be Be N Mg N Be Be N Mg N Be Be N Mg N Be Be N Mg N Be Be N Mg N Be Be N Mg N Be Be N Mg N Be Be N Mg N Be Be N Mg N Be Al As As Al Al As As Al Al As As Al Al As As Al Al As As Al Al As As Al Al As As Al Al As As Al Al As As Al Al As As Al Al As As Al Al As As Al Al As As Al Al As As Al", "substrate_atoms": 140, "positions_from_the_learned_potential_A": [[-4.41, -3.62, 7.06], [-2.94, -2.84, 7.36], [-4.41, -1.14, 7.44], [-4.41, -5.19, 7.67], [-2.94, -4.46, 8.21], [-2.94, -2.49, 9.11], [-4.41, -1.7, 9.64], [-2.94, -0.06, 9.78], [-2.94, -4.08, 9.93], [-4.41, -3.28, 10.45], [-4.41, -1.36, 11.37], [-2.94, -0.55, 11.91], [-2.94, -4.57, 12.04], [-4.41, -2.95, 12.17], [-2.94, -2.14, 12.71], [-2.94, -0.21, 13.64], [-2.94, -5.06, 14.18], [-4.41, -3.43, 14.31], [-2.94, -1.8, 14.44], [-4.41, -0.99, 14.98], [-2.94, -4.73, 15.91], [-4.41, -3.92, 16.45], [-2.94, -2.29, 16.58], [-4.41, -0.66, 16.71], [-4.41, -5.51, 17.26], [-4.41, -3.58, 18.16], [-2.91, -2.82, 18.73], [-4.38, -1.14, 18.85], [-4.38, -5.16, 18.96], [-2.94, -4.4, 19.41], [-2.85, -2.42, 20.46], [-4.38, -1.69, 20.89], [-4.43, -5.82, 21.49], [-2.87, -3.94, 21.56], [-4.43, -3.19, 21.59], [-1.47, -3.62, 7.06], [-0.0, -2.84, 7.36], [-1.47, -1.14, 7.44], [-1.47, -5.19, 7.67], [-0.0, -4.46, 8.21], [-0.0, -2.49, 9.11], [-1.47, -1.7, 9.64], [-5.87, -0.06, 9.78], [-0.0, -4.08, 9.93], [-1.47, -3.28, 10.45], [-1.47, -1.36, 11.37], [-5.87, -0.55, 11.91], [-5.87, -4.57, 12.04], [-1.47, -2.95, 12.17], [-5.87, -2.14, 12.71], [-0.0, -0.21, 13.64], [-5.87, -5.06, 14.18], [-1.47, -3.43, 14.31], [-0.0, -1.8, 14.44], [-1.47, -0.99, 14.98], [-0.0, -4.73, 15.91], [-1.47, -3.92, 16.45], [-5.87, -2.29, 16.58], [-1.47, -0.66, 16.71], [-1.47, -5.51, 17.26], [-1.44, -3.58, 18.17], [-5.86, -2.78, 18.66], [-1.46, -1.13, 18.85], [-1.47, -5.17, 18.99], [-5.82, -4.38, 19.53], [-5.84, -2.41, 20.33], [-1.41, -1.63, 20.91], [-1.44, -5.69, 21.15], [-5.81, -4.03, 21.2], [-1.22, -3.05, 21.78], [-2.94, -9.28, 7.06], [-1.47, -8.49, 7.36], [-2.94, -6.8, 7.44], [-2.94, -10.85, 7.67], [-1.47, -10.12, 8.21], [-1.47, -8.15, 9.11], [-2.94, -7.35, 9.64], [-1.47, -5.72, 9.78], [-1.47, -9.74, 9.93], [-2.94, -8.93, 10.45], [-2.94, -7.01, 11.37], [-1.47, -6.2, 11.91], [-1.47, -10.23, 12.04], [-2.94, -8.6, 12.17], [-1.47, -7.79, 12.71], [-1.47, -5.87, 13.64], [-1.47, -10.72, 14.18], [-2.94, -9.09, 14.31], [-1.47, -7.46, 14.44], [-2.94, -6.65, 14.98], [-1.47, -10.38, 15.91], [-2.94, -9.57, 16.45], [-1.47, -7.94, 16.58], [-2.94, -6.32, 16.71], [-2.94, -11.16, 17.26], [-2.96, -9.25, 18.18], [-1.48, -8.47, 18.74], [-2.96, -6.81, 18.86], [-2.95, -10.82, 18.99], [-1.49, -10.05, 19.49], [-1.47, -8.02, 20.43], [-2.96, -7.33, 20.91], [-2.99, -0.15, 21.32], [-1.55, -9.71, 21.48], [-3.06, -8.86, 21.49], [-0.0, -9.28, 7.06], [-4.41, -8.49, 7.36], [-0.0, -6.8, 7.44], [-0.0, -10.85, 7.67], [-4.41, -10.12, 8.21], [-4.41, -8.15, 9.11], [-0.0, -7.35, 9.64], [-4.41, -5.72, 9.78], [-4.41, -9.74, 9.93], [-0.0, -8.93, 10.45], [-0.0, -7.01, 11.37], [-4.41, -6.2, 11.91], [-4.41, -10.23, 12.04], [-0.0, -8.6, 12.17], [-4.41, -7.79, 12.71], [-4.41, -5.87, 13.64], [-4.41, -10.72, 14.18], [-5.87, -9.09, 14.31], [-4.41, -7.46, 14.44], [-5.87, -6.65, 14.98], [-4.41, -10.38, 15.91], [-5.87, -9.57, 16.45], [-4.41, -7.94, 16.58], [-0.0, -6.32, 16.71], [-5.87, -11.16, 17.26], [-0.01, -9.25, 18.18], [-4.43, -8.43, 18.67], [-5.87, -6.78, 18.85], [-0.02, -10.82, 18.99], [-4.43, -10.02, 19.54], [-4.5, -8.06, 20.37], [-0.04, -7.29, 20.93], [-5.83, -0.08, 21.23], [-4.48, -9.63, 21.23], [-5.85, -8.75, 21.83], [-2.08, -1.47, 40.7], [-0.43, -3.06, 40.94], [-3.71, -5.52, 40.94], [-5.01, -1.47, 39.5], [-2.07, -4.3, 39.49], [-3.53, -2.87, 38.07], [-0.61, -5.72, 38.07], [-2.07, -1.46, 36.68], [-5.01, -4.29, 36.68], [-0.6, -2.88, 35.28], [-3.54, -5.71, 35.28], [-5.01, -7.12, 33.89], [-2.07, -4.29, 33.89], [-3.54, -2.88, 32.5], [-0.6, -5.71, 32.5], [-2.07, -1.46, 31.1], [-5.01, -4.29, 31.1], [-0.6, -2.88, 29.71], [-3.54, -5.71, 29.71], [-5.0, -7.12, 28.32], [-2.11, -4.26, 28.32], [-3.59, -2.87, 26.9], [-0.65, -5.69, 26.97], [-2.06, -7.12, 25.55], [-5.11, -4.3, 25.53], [-0.65, -2.79, 24.09], [-3.8, -5.94, 24.2], [-2.56, -4.12, 23.44], [-2.08, -7.13, 40.7], [-0.43, -8.72, 40.94], [-3.71, -11.18, 40.94], [-5.01, -7.12, 39.5], [-2.07, -9.95, 39.49], [-3.53, -8.52, 38.07], [-0.61, -0.06, 38.07], [-2.07, -7.12, 36.68], [-5.01, -9.95, 36.68], [-0.6, -8.54, 35.28], [-3.54, -0.05, 35.28], [-5.01, -1.46, 33.89], [-2.07, -9.95, 33.89], [-3.54, -8.54, 32.5], [-0.6, -0.05, 32.5], [-2.07, -7.12, 31.1], [-5.01, -9.95, 31.1], [-0.6, -8.54, 29.71], [-3.54, -0.05, 29.71], [-5.01, -1.46, 28.32], [-2.04, -9.97, 28.33], [-3.48, -8.55, 26.96], [-0.57, -0.05, 26.92], [-2.09, -1.42, 25.54], [-4.92, -9.95, 25.55], [-0.28, -8.31, 24.2], [-3.52, -0.08, 24.06], [-1.78, -9.9, 23.4]], "relaxed_positions_A": [[-4.41, -3.62, 7.06], [-2.94, -2.84, 7.36], [-4.41, -1.14, 7.44], [-4.41, -5.19, 7.67], [-2.94, -4.46, 8.21], [-2.94, -2.49, 9.11], [-4.41, -1.7, 9.64], [-2.94, -0.06, 9.78], [-2.94, -4.08, 9.93], [-4.41, -3.28, 10.45], [-4.41, -1.36, 11.37], [-2.94, -0.55, 11.91], [-2.94, -4.57, 12.04], [-4.41, -2.95, 12.17], [-2.94, -2.14, 12.71], [-2.94, -0.21, 13.64], [-2.94, -5.06, 14.18], [-4.41, -3.43, 14.31], [-2.94, -1.8, 14.44], [-4.41, -0.99, 14.98], [-2.94, -4.73, 15.91], [-4.41, -3.92, 16.45], [-2.94, -2.29, 16.58], [-4.41, -0.66, 16.71], [-4.41, -5.51, 17.26], [-4.42, -3.58, 18.16], [-2.91, -2.82, 18.74], [-4.38, -1.14, 18.87], [-4.39, -5.16, 18.96], [-2.94, -4.41, 19.34], [-2.85, -2.41, 20.49], [-4.38, -1.68, 20.91], [-4.43, -5.82, 21.55], [-2.86, -3.9, 21.67], [-4.43, -3.18, 21.62], [-1.47, -3.62, 7.06], [-0.0, -2.84, 7.36], [-1.47, -1.14, 7.44], [-1.47, -5.19, 7.67], [-0.0, -4.46, 8.21], [-0.0, -2.49, 9.11], [-1.47, -1.7, 9.64], [-5.87, -0.06, 9.78], [0.0, -4.08, 9.93], [-1.47, -3.28, 10.45], [-1.47, -1.36, 11.37], [-5.87, -0.55, 11.91], [-5.87, -4.57, 12.04], [-1.47, -2.95, 12.17], [-5.87, -2.14, 12.71], [0.0, -0.21, 13.64], [-5.87, -5.06, 14.18], [-1.47, -3.43, 14.31], [0.0, -1.8, 14.44], [-1.47, -0.99, 14.98], [0.0, -4.73, 15.91], [-1.47, -3.92, 16.45], [-5.87, -2.29, 16.58], [-1.47, -0.66, 16.71], [-1.47, -5.51, 17.26], [-1.43, -3.58, 18.18], [-5.86, -2.78, 18.68], [-1.46, -1.13, 18.87], [-1.47, -5.17, 19.0], [-5.82, -4.38, 19.55], [-5.84, -2.41, 20.36], [-1.41, -1.62, 20.93], [-1.44, -5.67, 21.19], [-5.81, -4.02, 21.22], [-1.24, -3.05, 21.79], [-2.94, -9.28, 7.06], [-1.47, -8.49, 7.36], [-2.94, -6.8, 7.44], [-2.94, -10.85, 7.67], [-1.47, -10.12, 8.21], [-1.47, -8.15, 9.11], [-2.94, -7.35, 9.64], [-1.47, -5.72, 9.78], [-1.47, -9.74, 9.93], [-2.94, -8.93, 10.45], [-2.94, -7.01, 11.37], [-1.47, -6.2, 11.91], [-1.47, -10.23, 12.04], [-2.94, -8.6, 12.17], [-1.47, -7.79, 12.71], [-1.47, -5.87, 13.64], [-1.47, -10.72, 14.18], [-2.94, -9.09, 14.31], [-1.47, -7.46, 14.44], [-2.94, -6.65, 14.98], [-1.47, -10.38, 15.91], [-2.94, -9.57, 16.45], [-1.47, -7.94, 16.58], [-2.94, -6.32, 16.71], [-2.94, -11.16, 17.26], [-2.96, -9.25, 18.19], [-1.48, -8.47, 18.76], [-2.97, -6.81, 18.88], [-2.95, -10.82, 19.0], [-1.49, -10.05, 19.48], [-1.47, -8.01, 20.46], [-2.96, -7.32, 20.94], [-2.99, -0.14, 21.35], [-1.55, -9.7, 21.54], [-3.06, -8.85, 21.53], [-0.0, -9.28, 7.06], [-4.41, -8.49, 7.36], [-0.0, -6.8, 7.44], [-0.0, -10.85, 7.67], [-4.41, -10.12, 8.21], [-4.41, -8.15, 9.11], [-0.0, -7.35, 9.64], [-4.41, -5.72, 9.78], [-4.41, -9.74, 9.93], [-0.0, -8.93, 10.45], [0.0, -7.01, 11.37], [-4.41, -6.2, 11.91], [-4.41, -10.23, 12.04], [0.0, -8.6, 12.17], [-4.41, -7.79, 12.71], [-4.41, -5.87, 13.64], [-4.41, -10.72, 14.18], [-5.87, -9.09, 14.31], [-4.41, -7.46, 14.44], [-5.87, -6.65, 14.98], [-4.41, -10.38, 15.91], [-5.87, -9.57, 16.45], [-4.41, -7.94, 16.58], [0.0, -6.32, 16.71], [-5.87, -11.16, 17.26], [-0.0, -9.24, 18.19], [-4.43, -8.43, 18.69], [-5.87, -6.78, 18.86], [-0.02, -10.82, 19.0], [-4.43, -10.02, 19.55], [-4.49, -8.05, 20.39], [-0.04, -7.28, 20.95], [-5.83, -0.08, 21.25], [-4.48, -9.63, 21.25], [-5.85, -8.75, 21.84], [-2.08, -1.47, 40.79], [-0.43, -3.06, 41.03], [-3.71, -5.52, 41.03], [-5.01, -1.46, 39.6], [-2.06, -4.3, 39.58], [-3.52, -2.87, 38.16], [-0.6, -5.72, 38.16], [-2.07, -1.46, 36.77], [-5.0, -4.29, 36.77], [-0.6, -2.88, 35.38], [-3.53, -5.71, 35.38], [-5.0, -7.12, 33.98], [-2.07, -4.29, 33.98], [-3.53, -2.88, 32.59], [-0.6, -5.71, 32.59], [-2.07, -1.46, 31.2], [-5.0, -4.29, 31.2], [-0.6, -2.88, 29.8], [-3.53, -5.71, 29.8], [-5.0, -7.13, 28.41], [-2.1, -4.26, 28.41], [-3.58, -2.87, 26.98], [-0.64, -5.7, 27.05], [-2.06, -7.13, 25.62], [-5.11, -4.3, 25.62], [-0.62, -2.79, 24.17], [-3.8, -5.93, 24.27], [-2.56, -4.08, 23.53], [-2.08, -7.13, 40.79], [-0.43, -8.72, 41.03], [-3.71, -11.18, 41.03], [-5.01, -7.12, 39.6], [-2.06, -9.95, 39.58], [-3.52, -8.52, 38.16], [-0.6, -0.06, 38.16], [-2.07, -7.12, 36.77], [-5.0, -9.95, 36.77], [-0.6, -8.53, 35.38], [-3.53, -0.05, 35.38], [-5.0, -1.46, 33.98], [-2.07, -9.95, 33.98], [-3.53, -8.53, 32.59], [-0.6, -0.05, 32.59], [-2.07, -7.12, 31.2], [-5.0, -9.95, 31.2], [-0.6, -8.53, 29.8], [-3.53, -0.05, 29.8], [-5.0, -1.46, 28.41], [-2.03, -9.97, 28.42], [-3.48, -8.55, 27.05], [-0.56, -0.05, 27.0], [-2.07, -1.43, 25.62], [-4.91, -9.95, 25.63], [-0.28, -8.31, 24.28], [-3.51, -0.09, 24.12], [-1.77, -9.9, 23.45]], "largest_force_eV_per_A": 0.057}, "notes_on_the_results": {"warnings": ["AlAs's bare levels, and so the dipole, are those of its partly filled plane, and may be far from a real surface's. So may the line-up, where the crystals hardly bond.", "Alone, the slab of AlAs has rearranged, moving an atom of Al by 1.4 Å. Its bare levels are that slab's, and the work is measured against it."]}, "run_times": ["structure search with the learned potential PET-MAD and D3 (196 atoms): 521 s on 16 vCPUs (AMD EPYC).", "r²SCAN+rVV10 potentials and edges of a bulk crystal in our DFT code, 2 runs (2 to 5 atoms): 4 s each on 16 vCPUs (AMD EPYC).", "HSE06 band edges of a bulk crystal in our DFT code, 2 runs (2 to 5 atoms): 5 to 6 s each on 16 vCPUs (AMD EPYC).", "r²SCAN+rVV10 relaxation of a slab in our DFT code, 5 runs (56 to 196 atoms): 79 to 739 s each on 16 vCPUs (AMD EPYC, Intel Xeon).", "r²SCAN+rVV10 single point of a slab in our DFT code, 5 runs (56 to 196 atoms): 18 to 287 s each on 16 vCPUs (AMD EPYC)."]}